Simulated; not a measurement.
{"series": "The ideal strength of fcc crystals in shear on (1 1 1) along [-1 -1 2]", "what_changes": "the crystal", "about": "These values are gathered from the members' own records, and the series may have further members that aren't given here. A pair of members is compared in the methods that have both. The methods disagree on it if two put it in opposite orders, each by more than any stated margin, and it's otherwise too close to tell if one is within that margin. Signs are counted likewise. A percentage is null where the mean size is within the margin. Agreement between methods doesn't show that they're right.", "quantities": [{"quantity": "the peak stress, in GPa", "methods_and_checks": ["The ideal strength is the first peak of the true stress against the engineering strain, along a path that keeps the cell's periodicity and the symmetry that the load leaves. It is an upper bound for a crystal with no defects, and real ones usually fail far below it. Each functional followed its own path in VASP 6.6.1 (a patched build). On the cases calculated so far, the main method missed its check against published measurements, most of them taken from abstracts or at second hand: a crystal's lowest limit in shear differed from the stress at an indenter's first pop-in by 38% (1.9 GPa) at the median of 22 crystals, and was the higher in 12, and the order was right in 83% of the pairs whose measurements differ by over 30%."], "members": [{"member": "fcc Al", "note": "In r²SCAN the path becomes unstable at about 16.9% strain and 6.39 GPa, which is 92% of its highest stress, by a soft phonon at q = (0.5, 0.5, 0.5). Beyond that the crystal would leave this path. It may fail there, or turn into a less symmetric form that carries more, which wasn't followed.", "r2SCAN": 6.98, "PBEsol": 5.3, "RPBE": 4.66}, {"member": "fcc Co", "note": "In PBEsol the path becomes unstable at about 15.1% strain and 15.1 GPa, which is 77% of its highest stress, by a soft phonon at q = (0.5, 0.5, 0.5). Beyond that the crystal would leave this path. It may fail there, or turn into a less symmetric form that carries more, which wasn't followed. The functionals peak at very different strains, so they may not fail in the same way.", "PBEsol": 19.6, "r2SCAN": 15.2, "RPBE": 15.2}, {"member": "fcc Ni", "note": "In PBEsol the path becomes unstable at about 16.1% strain and 14.7 GPa, which is 82% of its highest stress, by a long elastic wave that runs along about (-0.2, 0, 1) in x, y and z and moves the atoms along (0, -1, 0). Beyond that the crystal would leave this path. It may fail there, or turn into a less symmetric form that carries more, which wasn't followed.", "PBEsol": 18.1, "r2SCAN": 19.5, "RPBE": 15.2}, {"member": "fcc Cu", "note": "In r²SCAN the path becomes unstable at about 12.4% strain and 6.22 GPa, which is 60% of its highest stress, by a long elastic wave that runs along about (-0.4, 0, 0.9) in x, y and z and moves the atoms along (0, 1, 0). Beyond that the crystal would leave this path. It may fail there, or turn into a less symmetric form that carries more, which wasn't followed.", "r2SCAN": 10.3, "PBEsol": 10.6, "RPBE": 8.16}, {"member": "fcc Ru", "note": "In r²SCAN the path becomes unstable at about 10.4% strain and 17.4 GPa, which is 53% of its highest stress, by a soft phonon at q = (1, 0, 0). Beyond that the crystal would leave this path. It may fail there, or turn into a less symmetric form that carries more, which wasn't followed.", "r2SCAN": 32.7, "PBEsol": 33.9, "RPBE": 29.4}, {"member": "fcc Rh", "r2SCAN": 20.8, "PBEsol": 22.3, "RPBE": 18.3}, {"member": "fcc Pd", "note": "In r²SCAN the path becomes unstable at about 10.0% strain and 3.32 GPa, which is 51% of its highest stress, by a long elastic wave that runs along about (-0.3, 0, 0.9) in x, y and z and moves the atoms along (0, 1, 0). Beyond that the crystal would leave this path. It may fail there, or turn into a less symmetric form that carries more, which wasn't followed. r²SCAN gives the unstrained Pd moments of up to 0.46 μB, which lower it by 13 meV an atom. It isn't a ferromagnet, so that was taken as the functional's error, and its own atoms were given no moments.", "r2SCAN": 6.49, "PBEsol": 8.37, "RPBE": 6.12}, {"member": "fcc Ag", "note": "In r²SCAN the path becomes unstable at about 12.8% strain and 3.22 GPa, which is 70% of its highest stress, by a long elastic wave that runs along about (-0.4, 0, 0.9) in x, y and z and moves the atoms along (0, -1, 0). Beyond that the crystal would leave this path. It may fail there, or turn into a less symmetric form that carries more, which wasn't followed.", "r2SCAN": 4.59, "PBEsol": 5.51, "RPBE": 3.73}, {"member": "fcc Ir", "note": "In r²SCAN the path becomes unstable at about 15.7% strain and 29.0 GPa, which is 95% of its highest stress, by a soft phonon at q = (0.5, -0.5, 0). Beyond that the crystal would leave this path. It may fail there, or turn into a less symmetric form that carries more, which wasn't followed.", "r2SCAN": 30.5, "PBEsol": 30.8, "RPBE": 26.8}, {"member": "fcc Pt", "note": "In r²SCAN the path becomes unstable at about 5.6% strain and 2.53 GPa, which is 63% of its highest stress, by a long elastic wave that runs along about (0, -1, 0) in x, y and z and moves the atoms along (0.2, 0, 1). Beyond that the crystal would leave this path. It may fail there, or turn into a less symmetric form that carries more, which wasn't followed. r²SCAN gives the unstrained Pt moments of up to 0.41 μB, which lower it by 3 meV an atom. It isn't a ferromagnet, so that was taken as the functional's error, and its own atoms were given no moments. Pt's strength depends on the smearing. In a test of one shear in PBEsol, raising that from 0.2 to 0.35 eV raised the peak by 14%.", "r2SCAN": 4.05, "PBEsol": 6.25, "RPBE": 4.35}, {"member": "fcc Au", "note": "In r²SCAN the path becomes unstable at about 8.7% strain and 1.34 GPa, which is 79% of its highest stress, by a long elastic wave that runs along about (-0.1, 0, 1) in x, y and z and moves the atoms along (0, -1, 0). Beyond that the crystal would leave this path. It may fail there, or turn into a less symmetric form that carries more, which wasn't followed.", "r2SCAN": 1.7, "PBEsol": 2.72, "RPBE": 1.58}], "agreement": {"margin": 0.2, "all methods": {"on_each_member's_sign": {"agree": 11, "disagree": 0}, "on_each_pair's_order": {"agree": 50, "disagree": 5}}, "PBEsol against r2SCAN": {"on_each_member's_sign": {"agree": 11, "disagree": 0}, "on_each_pair's_order": {"agree": 50, "disagree": 5}, "mean_difference": 0.967, "mean_absolute_difference_as_percent_of_the_mean_size": 11.0, "mean_absolute_difference_in_changes_between_members_as_percent_of_their_mean_size": 15.2}, "RPBE against r2SCAN": {"on_each_member's_sign": {"agree": 11, "disagree": 0}, "on_each_pair's_order": {"agree": 52, "disagree": 2, "too_close_to_tell": 1}, "mean_difference": -1.76, "mean_absolute_difference_as_percent_of_the_mean_size": 13.0, "mean_absolute_difference_in_changes_between_members_as_percent_of_their_mean_size": 15.4}}}, {"quantity": "the strain at the peak, in per cent", "methods_and_checks": ["The ideal strength is the first peak of the true stress against the engineering strain, along a path that keeps the cell's periodicity and the symmetry that the load leaves. It is an upper bound for a crystal with no defects, and real ones usually fail far below it. Each functional followed its own path in VASP 6.6.1 (a patched build). On the cases calculated so far, the main method missed its check against published measurements, most of them taken from abstracts or at second hand: a crystal's lowest limit in shear differed from the stress at an indenter's first pop-in by 38% (1.9 GPa) at the median of 22 crystals, and was the higher in 12, and the order was right in 83% of the pairs whose measurements differ by over 30%."], "members": [{"member": "fcc Al", "note": "In r²SCAN the path becomes unstable at about 16.9% strain and 6.39 GPa, which is 92% of its highest stress, by a soft phonon at q = (0.5, 0.5, 0.5). Beyond that the crystal would leave this path. It may fail there, or turn into a less symmetric form that carries more, which wasn't followed.", "r2SCAN": 22.6, "PBEsol": 22.7, "RPBE": 22.4}, {"member": "fcc Co", "note": "In PBEsol the path becomes unstable at about 15.1% strain and 15.1 GPa, which is 77% of its highest stress, by a soft phonon at q = (0.5, 0.5, 0.5). Beyond that the crystal would leave this path. It may fail there, or turn into a less symmetric form that carries more, which wasn't followed. The functionals peak at very different strains, so they may not fail in the same way.", "PBEsol": 24.5, "r2SCAN": 18.6, "RPBE": 31.5}, {"member": "fcc Ni", "note": "In PBEsol the path becomes unstable at about 16.1% strain and 14.7 GPa, which is 82% of its highest stress, by a long elastic wave that runs along about (-0.2, 0, 1) in x, y and z and moves the atoms along (0, -1, 0). Beyond that the crystal would leave this path. It may fail there, or turn into a less symmetric form that carries more, which wasn't followed.", "PBEsol": 24.5, "r2SCAN": 28.0, "RPBE": 26.2}, {"member": "fcc Cu", "note": "In r²SCAN the path becomes unstable at about 12.4% strain and 6.22 GPa, which is 60% of its highest stress, by a long elastic wave that runs along about (-0.4, 0, 0.9) in x, y and z and moves the atoms along (0, 1, 0). Beyond that the crystal would leave this path. It may fail there, or turn into a less symmetric form that carries more, which wasn't followed.", "r2SCAN": 28.0, "PBEsol": 28.0, "RPBE": 28.0}, {"member": "fcc Ru", "note": "In r²SCAN the path becomes unstable at about 10.4% strain and 17.4 GPa, which is 53% of its highest stress, by a soft phonon at q = (1, 0, 0). Beyond that the crystal would leave this path. It may fail there, or turn into a less symmetric form that carries more, which wasn't followed.", "r2SCAN": 24.5, "PBEsol": 24.5, "RPBE": 24.5}, {"member": "fcc Rh", "r2SCAN": 21.0, "PBEsol": 21.0, "RPBE": 21.0}, {"member": "fcc Pd", "note": "In r²SCAN the path becomes unstable at about 10.0% strain and 3.32 GPa, which is 51% of its highest stress, by a long elastic wave that runs along about (-0.3, 0, 0.9) in x, y and z and moves the atoms along (0, 1, 0). Beyond that the crystal would leave this path. It may fail there, or turn into a less symmetric form that carries more, which wasn't followed. r²SCAN gives the unstrained Pd moments of up to 0.46 μB, which lower it by 13 meV an atom. It isn't a ferromagnet, so that was taken as the functional's error, and its own atoms were given no moments.", "r2SCAN": 26.2, "PBEsol": 28.0, "RPBE": 28.0}, {"member": "fcc Ag", "note": "In r²SCAN the path becomes unstable at about 12.8% strain and 3.22 GPa, which is 70% of its highest stress, by a long elastic wave that runs along about (-0.4, 0, 0.9) in x, y and z and moves the atoms along (0, -1, 0). Beyond that the crystal would leave this path. It may fail there, or turn into a less symmetric form that carries more, which wasn't followed.", "r2SCAN": 24.5, "PBEsol": 24.5, "RPBE": 24.5}, {"member": "fcc Ir", "note": "In r²SCAN the path becomes unstable at about 15.7% strain and 29.0 GPa, which is 95% of its highest stress, by a soft phonon at q = (0.5, -0.5, 0). Beyond that the crystal would leave this path. It may fail there, or turn into a less symmetric form that carries more, which wasn't followed.", "r2SCAN": 19.1, "PBEsol": 19.3, "RPBE": 19.0}, {"member": "fcc Pt", "note": "In r²SCAN the path becomes unstable at about 5.6% strain and 2.53 GPa, which is 63% of its highest stress, by a long elastic wave that runs along about (0, -1, 0) in x, y and z and moves the atoms along (0.2, 0, 1). Beyond that the crystal would leave this path. It may fail there, or turn into a less symmetric form that carries more, which wasn't followed. r²SCAN gives the unstrained Pt moments of up to 0.41 μB, which lower it by 3 meV an atom. It isn't a ferromagnet, so that was taken as the functional's error, and its own atoms were given no moments. Pt's strength depends on the smearing. In a test of one shear in PBEsol, raising that from 0.2 to 0.35 eV raised the peak by 14%.", "r2SCAN": 14.0, "PBEsol": 17.5, "RPBE": 16.2}, {"member": "fcc Au", "note": "In r²SCAN the path becomes unstable at about 8.7% strain and 1.34 GPa, which is 79% of its highest stress, by a long elastic wave that runs along about (-0.1, 0, 1) in x, y and z and moves the atoms along (0, -1, 0). Beyond that the crystal would leave this path. It may fail there, or turn into a less symmetric form that carries more, which wasn't followed.", "r2SCAN": 15.7, "PBEsol": 17.5, "RPBE": 16.2}], "agreement": {"margin": 2.0, "all methods": {"on_each_member's_sign": {"agree": 11, "disagree": 0}, "on_each_pair's_order": {"agree": 31, "disagree": 7, "too_close_to_tell": 17}}, "PBEsol against r2SCAN": {"on_each_member's_sign": {"agree": 11, "disagree": 0}, "on_each_pair's_order": {"agree": 33, "disagree": 1, "too_close_to_tell": 21}, "mean_difference": 0.891, "mean_absolute_difference_as_percent_of_the_mean_size": 6.9, "mean_absolute_difference_in_changes_between_members_as_percent_of_their_mean_size": 44.9}, "RPBE against r2SCAN": {"on_each_member's_sign": {"agree": 11, "disagree": 0}, "on_each_pair's_order": {"agree": 34, "disagree": 7, "too_close_to_tell": 14}, "mean_difference": 1.39, "mean_absolute_difference_as_percent_of_the_mean_size": 8.1, "mean_absolute_difference_in_changes_between_members_as_percent_of_their_mean_size": 57.5}}}]}